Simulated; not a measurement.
{"series": "Al in place of Hf, at charge -1, at the grain boundaries of HfO2 (monoclinic)", "what_changes": "the boundary", "about": "These values are gathered from the members' own records, and the series may have further members that aren't given here. A pair of members is compared in the methods that have both. The methods disagree on it if two put it in opposite orders, each by more than any stated margin, and it's otherwise too close to tell if one is within that margin. Signs are counted likewise. A percentage is null where the mean size is within the margin. Agreement between methods doesn't show that they're right.", "quantities": [{"quantity": "segregation energy, in eV: the guest's lowest form at the boundary less its lowest in the bulk, so negative where it's bound", "methods_and_checks": ["r²SCAN relaxations, from a learned potential's search, with the other methods as single points on those structures, scaled to their own lattices. They're at 0 K, with one guest in a small periodic cell. DD-PBE0 is the dielectric-dependent hybrid, with 22.0% of exact exchange, from r²SCAN's ε∞ of the crystal. A guest is kept to its named sort of site, in the bulk too, though it may prefer another. In our tests on 5 cases in oxides, twice the area moved the lowest segregation energy by 0.07 eV on average (12% of the mean size, and at most 0.29 eV). Harder searches on other potentials found a form over 0.05 eV lower, in the bulk or at the boundary, in none of 12 random cases. Our segregation energies in oxides have no lab check, as we found no usable measurement."], "members": [{"member": "(100) twin boundary", "r²SCAN": -0.06, "HSE06": -0.07, "DD-PBE0": -0.07, "PBEsol": -0.04}, {"member": "(110) twin boundary", "r²SCAN": -0.43, "HSE06": -0.44, "DD-PBE0": -0.43, "PBEsol": -0.4}, {"member": "(101) twin boundary", "r²SCAN": -0.6, "HSE06": -0.64, "DD-PBE0": -0.63, "PBEsol": -0.55}, {"member": "(011) twin boundary", "note": "The cell's two grains differ in potential. The zero is in the one at smaller z, and against the other every segregation energy would change by about +0.5 eV.", "r²SCAN": -1.46, "HSE06": -1.49, "DD-PBE0": -1.48, "PBEsol": -1.4}, {"member": "(-111) twin boundary", "note": "The cell's two grains differ in potential. The zero is in the one at smaller z, and against the other every segregation energy would change by about -0.1 eV.", "r²SCAN": -0.6, "HSE06": -0.65, "DD-PBE0": -0.64, "PBEsol": -0.52}], "agreement": {"margin": 0.05, "all methods": {"on_each_member's_sign": {"agree": 4, "disagree": 0, "too_close_to_tell": 1}, "on_each_pair's_order": {"agree": 9, "disagree": 0, "too_close_to_tell": 1}}, "HSE06 against r²SCAN": {"on_each_member's_sign": {"agree": 5, "disagree": 0}, "on_each_pair's_order": {"agree": 9, "disagree": 0, "too_close_to_tell": 1}, "mean_difference": -0.028, "mean_absolute_difference_as_percent_of_the_mean_size": 4.4, "mean_absolute_difference_in_changes_between_members_as_percent_of_their_mean_size": 3.7}, "DD-PBE0 against r²SCAN": {"on_each_member's_sign": {"agree": 5, "disagree": 0}, "on_each_pair's_order": {"agree": 9, "disagree": 0, "too_close_to_tell": 1}, "mean_difference": -0.02, "mean_absolute_difference_as_percent_of_the_mean_size": 3.2, "mean_absolute_difference_in_changes_between_members_as_percent_of_their_mean_size": 3.4}, "PBEsol against r²SCAN": {"on_each_member's_sign": {"agree": 4, "disagree": 0, "too_close_to_tell": 1}, "on_each_pair's_order": {"agree": 9, "disagree": 0, "too_close_to_tell": 1}, "mean_difference": 0.048, "mean_absolute_difference_as_percent_of_the_mean_size": 7.6, "mean_absolute_difference_in_changes_between_members_as_percent_of_their_mean_size": 5.1}}}]}